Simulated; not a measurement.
{"material": "Pm-3m PrCd(111) on P4₂/mnm TiO₂(101)", "family": "metals on semiconductors and insulators", "design": {"substrate": "TiO2", "film": "PrCd", "fit": 1}, "method": "One abrupt interface between two stoichiometric slabs in vacuum, at 0 K, with the film strained to the substrate. Indices are on the axes of each space group's standard setting. Each crystal was relaxed beforehand in r²SCAN+rVV10 in VASP. The learned potential PET-MAD ranked its faces and endings, and with D3 chose the arrangement, and but for magnetic metals and some other magnets set the film's thinning and inner displacements and each slab's far face, which DFT holds as they are. r²SCAN+rVV10 in our DFT code (PAW, 480 eV, dipole correction) relaxed up to 6 Å on each side of the interface, and the same atoms of each slab alone, for up to three pairs of endings. The values are those of the pair with the highest work of separation less the cost of its two cuts, which is the potential's less what the bare slabs gain in DFT. Band edges are those of the unstrained bulk crystals in HSE06, plus any spin–orbit shift from r²SCAN in VASP, lined up by the atoms' potentials in each slab's middle, and followed to the interface along any field there.", "check_against_measurements": {"summary": "The barriers were compared with published measurements on 249 pairs, whatever face was measured and with a pair's two barriers related by its measured gap, and were 0.45 eV off for electrons and 0.53 for holes (root mean square), with the largest misses on wide gaps. Their differences between two substrates under one metal beat predicting none, though for electrons only narrowly without the gaps of over 5 eV, but those between two metals on one substrate didn't: they were 0.44 eV off against 0.38, though 70% of those measured at 0.2 eV or more had the right sign. The works were compared with those of 62 pairs, mostly from liquid drops on ceramics or glass and then raised by 28% (the median by which the solid metals' calculated surface energies exceed their liquids' measured surface tensions), and were 0.76 J/m² too high on average, most of all on nitrides, SiC and diamond, and their differences were worse than predicting none (1.04 against 0.54 J/m²). The dipole is unchecked. Where two metals' barriers were calculated to differ by 0.65 eV or more, the measured difference was typically a third of that, so a ranking of metals is the calculation's, and may not hold in real contacts. The 25 electron barriers that were calculated at 0.6 eV or less, with 1.5 eV or more for holes, were 0.5 eV too low on average. About a fifth of the library was added after this comparison: most of its magnets, ordered alloys and semimetals, every crystal of over 24 atoms, and those with Pr, Nd or a noble gas. Eleven electron barriers with those metals, seven of them Cr's, were then 0.77 eV off, or 0.43 without Cr on BN, which was 2.2 eV too low. Three more were stopped unfinished.", "properties": {"electron barrier": {"bar": "missed, with an error in a change of substrate of 0.63 eV, against a bar of 0.40 and 1.31 for predicting no change", "least_change_taken_as_resolved": "0.65 eV"}, "hole barrier": {"bar": "missed, with an error in a change of substrate of 0.80 eV, against a bar of 0.40 and 1.71 for predicting no change", "least_change_taken_as_resolved": "0.8 eV"}}, "failed": {"a barrier's change between two metals on one substrate": "an error of 0.44 eV, against a bar of 0.40 and 0.38 for predicting no change", "work of separation": "an error in a change of 1.04 J/m², against a bar of 0.45 and 0.54 for predicting no change"}}, "known_limit": "Against measurements of liquid metals on crystals with a gap, this method's works of separation did worse than predicting no change. They are those of ideal, clean faces, and can be many times the measured ones, above all on diamond, SiC and nitrides.", "warnings": ["The 4f electrons of Pr are held in the core, as for a trivalent atom, by pslibrary's PAW files with an added f projector that was set by agreement with VASP.", "Nothing tests how far the two crystals would react in time, or whether this interface could be grown. Other faces, endings or oxygen contents can give very different values."], "caution": "Some of these results are doubtful; see the notes after them.", "substrate": {"formula": "TiO2", "space_group": "P4_2/mnm", "lattice_lengths_A": [4.587, 4.587, 2.957], "face": "(101)", "cells_in_the_ending": 1, "outer_planes_before_relaxing": "O₂, Ti₂ at 0.8 Å, O₂ at 1.5 Å, O₂ at 2.5 Å", "on_the_relaxed_bare_face": "each element's outermost atom lies at a depth of 0.0 Å for O and 0.8 Å for Ti", "hse06_gap_eV": 3.37, "r2scan_rvv10_gap_without_spin_orbit_coupling_eV": 2.21, "spin_orbit_coupling_included": false, "bare_ionisation_energy_eV": 7.54, "bare_electron_affinity_eV": 4.16}, "film": {"formula": "PrCd", "space_group": "Pm-3m", "lattice_lengths_A": [3.85, 3.85, 3.85], "face": "(111)", "cells_in_the_ending": 1, "outer_planes_before_relaxing": "Pr, Cd at 1.1 Å, Pr at 2.2 Å", "on_the_relaxed_bare_face": "each element's outermost atom lies at a depth of 0.0 Å for Pr and 0.9 Å for Cd", "note": "The lattice lengths are the unstrained crystal's, and the bare levels the strained film's.", "bare_work_function_eV": 2.51}, "fit": "2 cells of PrCd(111) on 2 of TiO₂(101), with [10-1] along [10-1], in 50.1 Å² and 120 atoms; the film is strained by +0.3% and −2.7% in the plane and +1.2% along its normal", "values": {"electron_barrier_eV": 0.44, "hole_barrier_eV": 2.93, "work_of_separation_J_per_m2": 1.87, "shortest_distance_across_A": 2.3, "interface_dipole_eV": -2.1}, "standard_errors": {"electron_barrier_eV": 0.2, "hole_barrier_eV": 0.2, "interface_dipole_eV": 0.2}, "definitions": {"electron_barrier_eV": "The substrate's conduction edge less the Fermi level.", "hole_barrier_eV": "The Fermi level less the substrate's valence edge.", "work_of_separation_J_per_m2": "The energy to part the interface into two relaxed slabs, with the film still strained.", "shortest_distance_across_A": "The shortest distance between an atom of the substrate and one of the film.", "interface_dipole_eV": "How far joining raises the film's levels against the substrate's, from where a common vacuum level puts them.", "standard_errors": "Rough allowances for tied endings, a field in a slab, charge in r²SCAN's bands or a semimetal's gap on the k-mesh. They aren't statistical, and leave out the method's own error."}, "search": ["the learned potential PET-MAD, with D3's dispersion, relaxed 32 placings of 2 pairs of endings, and has a work of separation of 2.11 J/m² for this one", "TiO₂ ends, before relaxing and in one cell of its face, in O₂, Ti₂ at 0.8 Å, O₂ at 1.5 Å, O₂ at 2.5 Å", "PrCd ends, before relaxing and in one cell of its face, in Pr, Cd at 1.1 Å, Pr at 2.2 Å", "the potential has no spin, and was given La in place of Pr"], "other_endings": ["in the same DFT with PrCd ending in Cd, Pr at 1.1 Å, Cd at 2.2 Å, which ranks 0.21 J/m² behind: electron barrier 0.44 eV, hole barrier 2.93 eV, dipole −0.78 eV and work of separation 1.68 J/m², with a bare work function of 3.82 eV for PrCd and Pr–O nearest across (its joined cell's furthest atom, of Cd, moved 0.77 Å; less sure, for charge in r²SCAN's own bands)"], "bonding": "shortest distance across 2.30 Å (Pr–O, the film's atom first); contacts within 1.17 times their covalent radii and 0.7 Å of both atoms' shortest: Pr–O 8.0 per nm² at 2.30–2.31 Å", "structure": {"cell_A": [[0.0, 5.458, 0.0], [-9.175, 0.0, 0.0], [0.0, 0.0, 48.0]], "symbols": "O O Ti Ti O O O O Ti Ti O O O O Ti Ti O O O O Ti Ti O O O O Ti Ti O O O O Ti Ti O O O O Ti Ti O O O O Ti Ti O O O O Ti Ti O O O O Ti Ti O O O O Ti Ti O O O O Ti Ti O O O O Ti Ti O O O O Ti Ti O O O O Ti Ti O O O O Ti Ti O O Cd Pr Cd Pr Cd Pr Cd Pr Cd Pr Cd Pr Cd Pr Cd Pr Cd Pr Cd Pr Cd Pr Cd Pr", "substrate_atoms": 96, "positions_from_the_learned_potential_A": [[-3.26, 4.52, 7.28], [-3.63, 1.8, 7.28], [-4.36, 0.34, 8.08], [-2.52, 3.07, 8.08], [-1.39, 1.43, 8.72], [-0.9, 4.16, 8.72], [-3.22, 2.94, 9.76], [-3.66, 0.21, 9.76], [-4.69, 4.09, 10.43], [-2.19, 1.36, 10.44], [-1.38, 5.3, 11.23], [-0.91, 2.57, 11.23], [-3.18, 1.35, 12.19], [-3.7, 4.08, 12.2], [-4.59, 2.55, 12.96], [-2.29, 5.28, 12.96], [-1.4, 3.73, 13.72], [-0.9, 1.0, 13.72], [-3.19, 5.24, 14.69], [-3.69, 2.51, 14.69], [-4.59, 0.95, 15.45], [-2.29, 3.68, 15.45], [-1.4, 2.12, 16.2], [-0.9, 4.85, 16.2], [-3.19, 3.63, 17.18], [-3.69, 0.91, 17.18], [-4.59, 4.81, 17.93], [-2.29, 2.08, 17.93], [-1.4, 0.52, 18.69], [-0.9, 3.25, 18.69], [-3.19, 2.03, 19.66], [-3.69, 4.76, 19.66], [-4.59, 3.2, 20.42], [-2.29, 0.48, 20.42], [-1.42, 4.37, 21.24], [-0.91, 1.66, 21.24], [-3.21, 0.42, 22.21], [-3.67, 3.15, 22.21], [-4.51, 1.59, 22.91], [-2.37, 4.31, 22.92], [-1.35, 2.82, 23.75], [-0.96, 0.08, 23.63], [-3.23, 4.29, 24.78], [-3.65, 1.56, 24.8], [-4.7, 5.32, 25.38], [-2.17, 2.59, 25.4], [-1.19, 1.19, 26.24], [-0.93, 4.02, 26.28], [-7.84, 4.52, 7.28], [-8.21, 1.8, 7.28], [-8.95, 0.34, 8.08], [-7.11, 3.07, 8.08], [-5.98, 1.43, 8.72], [-5.49, 4.16, 8.72], [-7.81, 2.94, 9.76], [-8.25, 0.21, 9.76], [-0.11, 4.09, 10.43], [-6.77, 1.36, 10.44], [-5.97, 5.3, 11.23], [-5.5, 2.57, 11.23], [-7.77, 1.35, 12.19], [-8.28, 4.08, 12.2], [0.0, 2.55, 12.96], [-6.88, 5.28, 12.96], [-5.98, 3.73, 13.72], [-5.49, 1.0, 13.72], [-7.78, 5.24, 14.69], [-8.28, 2.51, 14.69], [0.0, 0.95, 15.45], [-6.88, 3.68, 15.45], [-5.98, 2.12, 16.2], [-5.49, 4.85, 16.2], [-7.78, 3.63, 17.18], [-8.28, 0.91, 17.18], [0.0, 4.81, 17.93], [-6.88, 2.08, 17.93], [-5.98, 0.52, 18.69], [-5.49, 3.25, 18.69], [-7.78, 2.03, 19.66], [-8.28, 4.76, 19.66], [0.0, 3.2, 20.42], [-6.88, 0.48, 20.42], [-5.97, 4.39, 21.24], [-5.47, 1.64, 21.24], [-7.79, 0.46, 22.18], [-8.27, 3.18, 22.18], [-9.14, 1.67, 22.88], [-6.92, 4.4, 22.87], [-5.93, 2.81, 23.63], [-5.53, 0.08, 23.75], [-7.82, 4.21, 24.68], [-8.24, 1.48, 24.68], [-0.09, 5.32, 25.17], [-6.79, 2.59, 25.17], [-5.95, 1.3, 26.27], [-5.67, 3.92, 26.23], [-2.96, 2.52, 40.72], [-4.44, 5.25, 39.88], [-5.94, 2.53, 38.92], [-2.86, 2.53, 37.53], [-4.36, 5.27, 36.49], [-5.87, 2.54, 35.28], [-2.81, 2.54, 34.15], [-4.36, 5.27, 33.1], [-5.81, 2.55, 31.55], [-2.66, 2.55, 30.86], [-4.27, 5.29, 29.87], [-5.22, 2.56, 28.01], [-7.54, 5.25, 40.72], [-9.03, 2.52, 39.88], [-1.36, 5.26, 38.92], [-7.45, 5.26, 37.53], [-8.95, 2.54, 36.49], [-1.29, 5.27, 35.28], [-7.4, 5.27, 34.15], [-8.85, 2.54, 33.07], [-1.23, 5.28, 31.7], [-7.38, 5.28, 30.72], [-8.79, 2.54, 29.7], [-1.61, 5.3, 28.04]], "relaxed_positions_A": [[-3.26, 4.52, 7.28], [-3.63, 1.8, 7.28], [-4.36, 0.34, 8.08], [-2.52, 3.07, 8.08], [-1.39, 1.43, 8.72], [-0.9, 4.16, 8.72], [-3.22, 2.94, 9.76], [-3.66, 0.21, 9.76], [-4.69, 4.09, 10.43], [-2.19, 1.36, 10.44], [-1.38, 5.3, 11.23], [-0.91, 2.57, 11.23], [-3.18, 1.35, 12.19], [-3.7, 4.08, 12.2], [-4.59, 2.55, 12.96], [-2.29, 5.28, 12.96], [-1.4, 3.73, 13.72], [-0.9, 1.0, 13.72], [-3.19, 5.24, 14.69], [-3.69, 2.51, 14.69], [-4.59, 0.95, 15.45], [-2.29, 3.68, 15.45], [-1.4, 2.12, 16.2], [-0.9, 4.85, 16.2], [-3.19, 3.63, 17.18], [-3.69, 0.91, 17.18], [-4.59, 4.81, 17.93], [-2.29, 2.08, 17.93], [-1.4, 0.52, 18.69], [-0.9, 3.25, 18.69], [-3.19, 2.03, 19.66], [-3.69, 4.76, 19.66], [-4.59, 3.2, 20.42], [-2.29, 0.48, 20.42], [-1.41, 4.37, 21.21], [-0.91, 1.65, 21.21], [-3.21, 0.41, 22.19], [-3.67, 3.14, 22.19], [-4.51, 1.58, 22.91], [-2.36, 4.31, 22.92], [-1.35, 2.8, 23.73], [-0.94, 0.06, 23.62], [-3.23, 4.31, 24.75], [-3.65, 1.57, 24.76], [-4.71, 5.33, 25.37], [-2.15, 2.59, 25.39], [-1.24, 1.2, 26.22], [-0.94, 4.01, 26.23], [-7.84, 4.52, 7.28], [-8.21, 1.8, 7.28], [-8.95, 0.34, 8.08], [-7.11, 3.07, 8.08], [-5.98, 1.43, 8.72], [-5.49, 4.16, 8.72], [-7.81, 2.94, 9.76], [-8.25, 0.21, 9.76], [-0.11, 4.09, 10.43], [-6.77, 1.36, 10.44], [-5.97, 5.3, 11.23], [-5.5, 2.57, 11.23], [-7.77, 1.35, 12.19], [-8.28, 4.08, 12.2], [0.0, 2.55, 12.96], [-6.88, 5.28, 12.96], [-5.98, 3.73, 13.72], [-5.49, 1.0, 13.72], [-7.78, 5.24, 14.69], [-8.28, 2.51, 14.69], [0.0, 0.95, 15.45], [-6.88, 3.68, 15.45], [-5.98, 2.12, 16.2], [-5.49, 4.85, 16.2], [-7.78, 3.63, 17.18], [-8.28, 0.91, 17.18], [0.0, 4.81, 17.93], [-6.88, 2.08, 17.93], [-5.98, 0.52, 18.69], [-5.49, 3.25, 18.69], [-7.78, 2.03, 19.66], [-8.28, 4.76, 19.66], [0.0, 3.2, 20.42], [-6.88, 0.48, 20.42], [-5.97, 4.38, 21.22], [-5.47, 1.64, 21.22], [-7.79, 0.44, 22.17], [-8.26, 3.17, 22.17], [-9.15, 1.66, 22.87], [-6.91, 4.38, 22.86], [-5.94, 2.79, 23.63], [-5.53, 0.07, 23.73], [-7.81, 4.23, 24.68], [-8.25, 1.5, 24.68], [-0.08, 5.32, 25.18], [-6.8, 2.59, 25.2], [-5.93, 1.29, 26.25], [-5.64, 3.94, 26.22], [-2.91, 2.54, 40.44], [-4.4, 5.27, 39.59], [-5.9, 2.54, 38.63], [-2.82, 2.55, 37.25], [-4.32, 5.28, 36.2], [-5.83, 2.55, 34.99], [-2.77, 2.55, 33.87], [-4.31, 5.28, 32.89], [-5.74, 2.54, 31.49], [-2.55, 2.56, 30.61], [-4.22, 5.31, 29.75], [-5.28, 2.58, 28.04], [-7.5, 5.27, 40.44], [-8.98, 2.54, 39.59], [-1.31, 5.27, 38.63], [-7.41, 5.28, 37.25], [-8.91, 2.55, 36.2], [-1.24, 5.28, 34.99], [-7.36, 5.28, 33.87], [-8.8, 2.56, 32.85], [-1.23, 5.29, 31.67], [-7.37, 5.27, 30.55], [-8.67, 2.55, 29.43], [-1.53, 5.29, 28.06]], "largest_force_eV_per_A": 0.048}, "notes_on_the_results": {"warnings": ["The Fermi level has reached r²SCAN's own conduction band, whose carriers hold it back, so the barriers are less sure. The edges are read just behind the relaxed atoms."]}, "run_times": ["structure search with the learned potential PET-MAD and D3 (120 atoms): 313 s on 16 vCPUs (AMD EPYC).", "r²SCAN+rVV10 potentials and edges of a bulk crystal in our DFT code (6 atoms): 4 s on 16 vCPUs (AMD EPYC).", "HSE06 band edges of a bulk crystal in our DFT code (6 atoms): 6 s on 16 vCPUs (AMD EPYC).", "r²SCAN+rVV10 relaxation of a slab in our DFT code, 5 runs (24 to 120 atoms): 72 to 705 s each on 16 vCPUs (Intel Xeon).", "r²SCAN+rVV10 single point of a slab in our DFT code, 5 runs (24 to 120 atoms): 56 to 497 s each on 16 vCPUs (Intel Xeon)."]}